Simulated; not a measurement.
{"formula": "Zr5Mn4Cu", "space_group": "P4/mmm", "property": "magnetocrystalline anisotropy and orbital moments", "method": {"name": "r²SCAN with spin–orbit coupling, in the projected form, by second variation, summed by tetrahedra", "program": "dft", "known_error": "On 20 ferromagnetic metals in our tests, given their measured structures and orders, it had the measured easy direction for 16 and the anisotropy constant within a factor of two for 10, but another order can reverse its sign. r²SCAN has no unique form for spins that can tilt. On 60 random magnets with small cells, in the DFT code but with smearing, older PAW data and coarser k-meshes, the spin–orbit part in its multicollinear form, which we trust less, differed from the projected form's by a median of 21%, and had the other sign for 6. In the projected form, second variation came within 10% of self-consistent runs for 56 of the 58 of those that had both."}, "notes": ["The anisotropy is for 0 K, and includes the dipolar energy. We haven't tested the orbital moments against measurements.", "The remaining notes are on the crystal's structure and ground state.", "r²SCAN can give a metal moments that are too large, or that the real one lacks, and can choose the wrong order.", "r²SCAN's large moments on Mn made several metals' volumes over 5% too large in our tests."], "caution": "The crystal's structure or ground state is in some doubt; see the notes after the results.", "values": {"anisotropy_constant_MJ_per_m3": 0.32, "anisotropy_energy_meV_per_magnetic_atom": 0.094, "easy_axis": "c", "direction_is_clear_of_the_k_point_error": true, "orbital_moments_μB": {"spins along c": {"Zr2": -0.031, "Zr3": -0.02, "Mn1": -0.005, "Mn2": -0.006, "Cu": 0.002}, "spins along a": {"Zr2": -0.019, "Zr3": -0.012, "Mn1": 0.0, "Mn2": -0.001, "Cu": 0.005}}}, "structure": {"cell": {"a": 3.144, "c": 18.923}, "sites": [["Zr", "1a", 0, 0, 0], ["Zr", "2g", 0, 0, 0.206], ["Zr", "2g", 0, 0, 0.4073], ["Mn", "2h", 0.5, 0.5, 0.1011], ["Mn", "2h", 0.5, 0.5, 0.3085], ["Cu", "1d", 0.5, 0.5, 0.5]], "relaxed_in": "r²SCAN", "starting_structure": "a guess, made by putting other elements into a known structure and scaling its cell"}, "ground_state": {"method": "r²SCAN", "program": "dft", "energy_above_hull_meV_per_atom": 103, "magnetic_order": "antiferromagnetic"}, "notes_on_the_results": {"notes": ["In the calculated order, spins are parallel out to 3.14 Å, and opposed in all of the Mn1–Mn1 pairs at 3.82 Å and in none of the Mn1–Mn2 pairs at 3.93 Å. An element's sites are numbered as they come in the structure. The real crystal's pattern can be another.", "Spin–orbit coupling is added to the collinear state by second variation. In r²SCAN the spin moments within atomic spheres are Zr2 ±0.68, Zr3 ±0.46, Mn1 ±3.70, Mn2 ±3.71 μB. The magnetic atoms are taken to be those of Mn1 and Mn2.", "The easy axis is c. Spins at right angles to it, along a, cost 0.094 meV per magnetic atom more, so K = 0.324 MJ/m³, to within about 0.021 from the k-points and how they are summed.", "In meV per magnetic atom, the energy along a less that along c is made of +0.209 from spin–orbit coupling in second variation with smearing, +0.012 from removing the smearing and −0.127 from the dipolar fields between the atoms (without a sample's shape). Half the change in each element's spin–orbit energy is Zr +0.226, Mn −0.034, Cu +0.015. That splits what two elements cause together equally between them, and would add up to the first part if second order were exact.", "Orbital moments are means over a site's atoms, projected on orthogonalised (Löwdin) atomic orbitals, in second variation, and positive where parallel to the atom's spin.", "The dipolar part is summed over the spin density of the run without spin–orbit coupling. It leaves out each atom's field on itself, taking an atom to be all the points that lie nearest to it.", "In its projected form, r²SCAN sees the spin density only along the direction that is being tested, so a tilt of the spins away from that direction has no exchange field.", "The finest k-mesh has 1,152 points. The directions' energies are summed on it by tetrahedra, which have no smearing but converge more slowly with the k-mesh. The density, the spin and orbital moments and the elements' shares have a Gaussian smearing of 0.1 eV. The PAW data and the cutoff, of 528 eV, are the defaults of the DFT code.", "The remaining notes are on the crystal's structure and ground state.", "The crystal's relaxation moved far from the starting structure."]}, "run_times": {"this_property": ["r²SCAN single point (20 atoms, 144 k-points, spin-polarised): 2.0 min on 8 vCPUs (Intel Xeon).", "NumPy and SciPy, dipolar sum over the spin density: 18 s on 8 vCPUs (Intel Xeon).", "r²SCAN single point with force-theorem magnetic anisotropy, continued from the converged state, 2 runs (20 atoms, 144 k-points, spin-polarised): 2.8 min and 13 min (1,152-point k-mesh for the non-self-consistent bands) on 8 vCPUs (Intel Xeon).", "Together these used 2.4 vCPU-hours."]}}